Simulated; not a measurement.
{"formula": "Pb(NH3)2Br2", "space_group": "C2/m", "property": "Bader charges", "method": {"name": "r²SCAN+rVV10, with Bader's analysis of the density", "program": "our DFT code", "known_error": "In our tests on over 100 crystals, our DFT code's and VASP's mean charges of an element differed by 0.01 e in the median, and by about 0.3 e at most, in perchlorates, where our DFT code's match a calculation with all the electrons."}, "notes": ["A Bader charge is not an oxidation state: in a salt it's usually smaller, and in an alloy it also counts how the atoms share the space.", "Our own script averages the atoms' charges, and gives any maximum of the density on a bond between two like atoms of a non-metal or metalloid to those atoms.", "The values leave out spin–orbit coupling.", "The remaining notes are on the crystal's structure and ground state.", "Without spin–orbit coupling, the gap in r²SCAN+rVV10 of a halide of Tl or Pb is typically about 10% too narrow.", "With spin–orbit coupling a gap in r²SCAN+rVV10 is usually too narrow, so it needn't be nearer the real one than the gap without."], "structure": {"cell": {"a": 13.657, "b": 4.434, "c": 6.071, "beta": 97.42}, "sites": [["Pb", "2a", 0, 0, 0], ["N", "4i", 0.1381, 0, 0.349], ["H", "4i", 0.2048, 0, 0.2908], ["H", "8j", 0.1353, 0.1832, 0.449], ["Br", "4i", 0.3835, 0, 0.1882]], "relaxed_in": "r²SCAN+rVV10", "starting_structure": "a guess, made by putting other elements into another crystal's structure, and relaxing or resizing it with learned potentials"}, "values": {"mean_charges_e": {"Pb": 1.26, "N": -1.18, "H": 0.41, "Br": -0.67}, "mean_basin_volumes_Å3": {"Pb": 25.2, "N": 19.4, "H": 4.3, "Br": 43.2}}, "ground_state": {"method": "r²SCAN+rVV10", "program": "our DFT code", "energy_above_hull_meV_per_atom": 0, "magnetic_order": "none"}, "notes_on_the_results": {"notes": ["The basins leave out 3% of the cell, where the density is under 0.001 electrons per bohr³."]}, "run_times": {"this_property": ["Our DFT code, r²SCAN+rVV10 single point with Bader charges (11 atoms, 240 k-points): 10 s on 16 vCPUs (Intel Xeon)."]}}